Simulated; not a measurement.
{"formula": "Co3Be2Si", "space_group": "P-3m1", "property": "plasma frequency and Fermi velocity", "method": {"name": "r²SCAN", "program": "The DFT code and BoltzTraP2 26.3.1", "known_error": "In our tests on 28 metals, its plasma frequencies missed the measured ones by 13% in the median and were mostly too high, most of all in the magnets Fe and FeSn, at 1.7 and 2.6 times the measured."}, "notes": ["BoltzTraP2 interpolated the bands from 394 irreducible k-points. The sums over the Fermi surface are at 300 K, without spin–orbit coupling. The plasma frequency is Drude's, unscreened. All electrons are taken to have one mean free path λ, which isn't calculated. Correlations that make electrons heavier are left out."], "values": {"plasma_frequency_eV": 5.3, "rms_fermi_velocity_1e5_m_per_s": 6.36, "resistivity_times_mean_free_path_1e-16_ohm_m2": 11.5, "lowest_plasma_frequency_eV": 5.15, "highest_plasma_frequency_eV": 5.38, "resistivity_times_mean_free_path_along_best_axis_1e-16_ohm_m2": 11.3, "resistivity_times_mean_free_path_along_worst_axis_1e-16_ohm_m2": 11.8}, "structure": {"cell": {"a": 3.714, "c": 4.557}, "sites": [["Co", "1a", 0, 0, 0], ["Co", "2d", "1/3", "2/3", 0.3316], ["Be", "2d", "1/3", "2/3", 0.8433], ["Si", "1b", 0, 0, 0.5]], "relaxed_in": "r²SCAN", "starting_structure": "a guess, made by putting other elements into another crystal's structure, and relaxing or resizing it with learned potentials"}, "ground_state": {"method": "r²SCAN", "program": "dft", "energy_above_hull_meV_per_atom": 0, "magnetic_order": "none"}, "notes_on_the_results": {"notes": ["The plasma frequency is 5.38 eV in the ab plane and 5.15 along c, with a root mean square of 5.30. On their own k-mesh, these sums have 0.24 states per eV and atom at the Fermi level.", "The resistivity times λ is 11.3 × 10⁻¹⁶ Ω m² in the ab plane and 11.8 along c, with a harmonic mean of 11.5."]}, "run_times": {"this_property": ["r²SCAN single point with band energies, 3 runs (6 atoms, 972 k-points): from 10 s (bands at 156 k-points) to 14 s (bands at 394 k-points) on 4 vCPUs (Intel Xeon), summing to 37 s.", "BoltzTraP2, band interpolation and Boltzmann transport, 2 runs (6 atoms, 4 bands): 16 s (156 irreducible k-points) and 16 s (394 irreducible k-points) on 4 vCPUs (Intel Xeon).", "Together these used 4.6 vCPU-minutes."]}}